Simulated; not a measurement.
{"series": "Wet etching by water, helped by NH₄⁺, with 3 further water molecules: SiF₃ bound to N", "what_changes": "the group that leaves", "about": "These values are gathered from the members' own records, and the series may have further members that aren't given here. A pair of members is compared in the methods that have both. The methods disagree on it if two put it in opposite orders, each by more than any stated margin, and it's otherwise too close to tell if one is within that margin. Signs are counted likewise. A percentage is null where the mean size is within the margin. Agreement between methods doesn't show that they're right.", "quantities": [{"quantity": "the free-energy barrier at 25 °C, in kJ/mol, as the largest rise from the separate reactants, their complex or an intermediate", "methods_and_checks": ["Each cluster is a free molecule, whose name gives the bond that breaks after a dash, or as atoms 1 and 2 of its SMILES, and one step's rate isn't a film's etch rate. The functionals' values are def2-TZVPD single points by PySCF 2.15.1, in SMD water unless another continuum is named, on B3LYP-D4's structures, which a learned potential proposed, and with B3LYP-D4's vibrations. Any CCSD(T) is Psi4 1.11's DLPNO, with MP2's correction to the basis limit and ωB97M-V's solvation. The separate reactants are the cluster alone, and the etchant with its waters, each at 1 mol/L but for water, which is pure. Every method's barrier is along the path whose top is the lowest found by ωB97M-V, though it may start from a minimum beside that path, and every method's highest free energy is on that same path, which needn't be the lowest by the other methods. These calculations missed their check against measurements. ωB97M-V's barriers are 13 kJ/mol (17%) off on average for molecules in water, and order 49 of 53 clearly different pairs rightly, but its differences are about as far off as the measured ones are large. Against films' etch rates it's 27 kJ/mol (30%) off for Si, Ge and their compounds, and 44 (54%) too low for metals' oxides. It orders only 24 of 35 clear pairs of films rightly, and wrongly makes nitride faster than silica in dilute HF, and Ge slower than Si in H₂O₂.", "Water's own path also runs in such a bath, so a barrier above water's doesn't mean that this etchant slows the step."], "members": [{"member": "SiF₃–NHSiH₃", "note": "Associative.", "ωB97M-V": 40.0, "PBE0-D3(BJ)": 39.6, "r²SCAN-D4": 32.0, "LC-ωPBE-D3(BJ)": 43.9, "ωB97M-V in C-PCM": 52.6}, {"member": "SiF₃–N(SiH₃)₂", "note": "Associative.", "ωB97M-V": 48.4, "PBE0-D3(BJ)": 48.9, "r²SCAN-D4": 40.7, "LC-ωPBE-D3(BJ)": 50.8, "ωB97M-V in C-PCM": 61.4}], "agreement": {"margin": 4.0, "all methods": {"on_each_member's_sign": {"agree": 2, "disagree": 0}, "on_each_pair's_order": {"agree": 1, "disagree": 0}}, "PBE0-D3(BJ) against ωB97M-V": {"on_each_member's_sign": {"agree": 2, "disagree": 0}, "on_each_pair's_order": {"agree": 1, "disagree": 0}, "mean_difference": 0.05, "mean_absolute_difference_as_percent_of_the_mean_size": 1.0, "mean_absolute_difference_in_changes_between_members_as_percent_of_their_mean_size": 10.7}, "r²SCAN-D4 against ωB97M-V": {"on_each_member's_sign": {"agree": 2, "disagree": 0}, "on_each_pair's_order": {"agree": 1, "disagree": 0}, "mean_difference": -7.85, "mean_absolute_difference_as_percent_of_the_mean_size": 17.8, "mean_absolute_difference_in_changes_between_members_as_percent_of_their_mean_size": 3.6}, "LC-ωPBE-D3(BJ) against ωB97M-V": {"on_each_member's_sign": {"agree": 2, "disagree": 0}, "on_each_pair's_order": {"agree": 1, "disagree": 0}, "mean_difference": 3.15, "mean_absolute_difference_as_percent_of_the_mean_size": 7.1, "mean_absolute_difference_in_changes_between_members_as_percent_of_their_mean_size": 17.9}, "ωB97M-V in C-PCM against ωB97M-V": {"on_each_member's_sign": {"agree": 2, "disagree": 0}, "on_each_pair's_order": {"agree": 1, "disagree": 0}, "mean_difference": 12.8, "mean_absolute_difference_as_percent_of_the_mean_size": 29.0, "mean_absolute_difference_in_changes_between_members_as_percent_of_their_mean_size": 4.8}}}, {"quantity": "the path's highest free energy above the separate reactants at 25 °C, in kJ/mol", "methods_and_checks": ["Each cluster is a free molecule, whose name gives the bond that breaks after a dash, or as atoms 1 and 2 of its SMILES, and one step's rate isn't a film's etch rate. The functionals' values are def2-TZVPD single points by PySCF 2.15.1, in SMD water unless another continuum is named, on B3LYP-D4's structures, which a learned potential proposed, and with B3LYP-D4's vibrations. Any CCSD(T) is Psi4 1.11's DLPNO, with MP2's correction to the basis limit and ωB97M-V's solvation. The separate reactants are the cluster alone, and the etchant with its waters, each at 1 mol/L but for water, which is pure. Every method's barrier is along the path whose top is the lowest found by ωB97M-V, though it may start from a minimum beside that path, and every method's highest free energy is on that same path, which needn't be the lowest by the other methods. These calculations missed their check against measurements. ωB97M-V's barriers are 13 kJ/mol (17%) off on average for molecules in water, and order 49 of 53 clearly different pairs rightly, but its differences are about as far off as the measured ones are large. Against films' etch rates it's 27 kJ/mol (30%) off for Si, Ge and their compounds, and 44 (54%) too low for metals' oxides. It orders only 24 of 35 clear pairs of films rightly, and wrongly makes nitride faster than silica in dilute HF, and Ge slower than Si in H₂O₂.", "Water's own path also runs in such a bath, so a barrier above water's doesn't mean that this etchant slows the step."], "members": [{"member": "SiF₃–NHSiH₃", "ωB97M-V": 40.0, "PBE0-D3(BJ)": 39.6, "r²SCAN-D4": 32.0, "LC-ωPBE-D3(BJ)": 43.9, "ωB97M-V in C-PCM": 52.6}, {"member": "SiF₃–N(SiH₃)₂", "ωB97M-V": 48.4, "PBE0-D3(BJ)": 48.9, "r²SCAN-D4": 40.7, "LC-ωPBE-D3(BJ)": 50.8, "ωB97M-V in C-PCM": 61.4}], "agreement": {"margin": 4.0, "all methods": {"on_each_member's_sign": {"agree": 2, "disagree": 0}, "on_each_pair's_order": {"agree": 1, "disagree": 0}}, "PBE0-D3(BJ) against ωB97M-V": {"on_each_member's_sign": {"agree": 2, "disagree": 0}, "on_each_pair's_order": {"agree": 1, "disagree": 0}, "mean_difference": 0.05, "mean_absolute_difference_as_percent_of_the_mean_size": 1.0, "mean_absolute_difference_in_changes_between_members_as_percent_of_their_mean_size": 10.7}, "r²SCAN-D4 against ωB97M-V": {"on_each_member's_sign": {"agree": 2, "disagree": 0}, "on_each_pair's_order": {"agree": 1, "disagree": 0}, "mean_difference": -7.85, "mean_absolute_difference_as_percent_of_the_mean_size": 17.8, "mean_absolute_difference_in_changes_between_members_as_percent_of_their_mean_size": 3.6}, "LC-ωPBE-D3(BJ) against ωB97M-V": {"on_each_member's_sign": {"agree": 2, "disagree": 0}, "on_each_pair's_order": {"agree": 1, "disagree": 0}, "mean_difference": 3.15, "mean_absolute_difference_as_percent_of_the_mean_size": 7.1, "mean_absolute_difference_in_changes_between_members_as_percent_of_their_mean_size": 17.9}, "ωB97M-V in C-PCM against ωB97M-V": {"on_each_member's_sign": {"agree": 2, "disagree": 0}, "on_each_pair's_order": {"agree": 1, "disagree": 0}, "mean_difference": 12.8, "mean_absolute_difference_as_percent_of_the_mean_size": 29.0, "mean_absolute_difference_in_changes_between_members_as_percent_of_their_mean_size": 4.8}}}]}